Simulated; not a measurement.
{"material": "F-43m NbRuSb(110) on I4/mmm Ba₂SnO₄(001)", "family": "junctions of semiconductors and insulators", "design": {"substrate": "Ba2SnO4", "film": "NbRuSb", "fit": 1}, "method": "One abrupt interface between two stoichiometric slabs in vacuum, at 0 K, with the film strained to the substrate. Indices are on the axes of each space group's standard setting. Each crystal was relaxed beforehand in r²SCAN+rVV10 in VASP. The learned potential PET-MAD ranked its faces and endings, and with D3 chose the arrangement, and but for magnetic metals and some other magnets set the film's thinning and inner displacements and each slab's far face, which DFT holds as they are. r²SCAN+rVV10 in our DFT code (PAW, 480 eV, dipole correction) relaxed up to 6 Å on each side of the interface, and the same atoms of each slab alone, for up to three pairs of endings. The values are those of the pair with the highest work of separation less the cost of its two cuts, which is the potential's less what the bare slabs gain in DFT. Band edges are those of the unstrained bulk crystals in HSE06, plus any spin–orbit shift from r²SCAN in VASP, lined up by the atoms' potentials in each slab's middle, and followed to the interface along any field there.", "check_against_measurements": {"summary": "The valence offsets were compared with published measurements on 103 pairs, whatever face was measured, and the conduction offsets on 40, many of them derived from measured gaps. They were 0.91 and 0.93 eV off (root mean square). Half of the valence offsets were within 0.38 eV, but 19 missed by over 1 eV, and the worst by 3.9 eV. Sorted afterwards, those with a face that is said to be made neutral by a partly filled plane, or with a warning of a field, did no better than predicting no change, and those with a gap of over 6 eV were about 1.2 eV off. The work and the dipole are unchecked. About a fifth of the library was added after this comparison: most of its magnets, ordered alloys and semimetals, every crystal of over 24 atoms, and those with Pr, Nd or a noble gas.", "properties": {"valence offset": {"bar": "missed, with a mean error in a change of 0.92 eV, against a bar of 0.35 and 1.76 for predicting no change", "least_change_taken_as_resolved": "0.95 eV"}, "conduction offset": {"bar": "missed, with a mean error in a change of 0.70 eV, against a bar of 0.35 and 1.42 for predicting no change", "least_change_taken_as_resolved": "0.95 eV"}}}, "known_limit": "Our DFT code often warns that a k-mesh, which is shifted off Γ, lacks the crystal's symmetry. For 107 bulk crystals with that warning, the HSE06 gaps were within 0.1 eV of VASP's. Its effect on the slabs is untested.", "warnings": ["Nothing tests how far the two crystals would react in time, or whether this interface could be grown. Other faces, endings or oxygen contents can give very different values."], "caution": "Some of these results are doubtful; see the notes after them.", "substrate": {"formula": "Ba2SnO4", "space_group": "I4/mmm", "lattice_lengths_A": [4.144, 4.144, 13.277], "face": "(001)", "cells_in_the_ending": 1, "outer_planes_before_relaxing": "BaO, SnO₂ at 2.1 Å", "on_the_relaxed_bare_face": "each element's outermost atom lies at a depth of 0.0 Å for O, 0.1 Å for Ba and 2.0 Å for Sn", "hse06_gap_eV": 4.42, "r2scan_rvv10_gap_without_spin_orbit_coupling_eV": 3.47, "spin_orbit_coupling_included": true, "bare_ionisation_energy_eV": 4.86, "bare_electron_affinity_eV": 0.44}, "film": {"formula": "NbRuSb", "space_group": "F-43m", "lattice_lengths_A": [6.15, 6.15, 6.15], "face": "(110)", "cells_in_the_ending": 1, "outer_planes_before_relaxing": "NbRuSb, NbRuSb at 2.2 Å", "on_the_relaxed_bare_face": "each element's outermost atom lies at a depth of 0.0 Å for Sb, 0.3 Å for Nb and 0.4 Å for Ru", "note": "The lattice lengths are the unstrained crystal's, and the bare levels the strained film's.", "hse06_gap_eV": 0.99, "r2scan_rvv10_gap_without_spin_orbit_coupling_eV": 0.56, "spin_orbit_coupling_included": true, "bare_ionisation_energy_eV": 4.66, "bare_electron_affinity_eV": 3.66}, "fit": "2 cells of NbRuSb(110) on 3 of Ba₂SnO₄(001), with [1-10] along [010], in 51.5 Å² and 129 atoms; the film is strained by +1.1% and −4.7% in the plane and +2.2% along its normal", "values": {"valence_offset_eV": 3.32, "conduction_offset_eV": -0.11, "work_of_separation_J_per_m2": 1.32, "shortest_distance_across_A": 1.83, "interface_dipole_eV": 3.11, "alignment": "between types I and II, as the two conduction edges are nearly level"}, "standard_errors": {}, "definitions": {"valence_offset_eV": "The film's valence edge less the substrate's.", "conduction_offset_eV": "The film's conduction edge less the substrate's.", "work_of_separation_J_per_m2": "The energy to part the interface into two relaxed slabs, with the film still strained.", "shortest_distance_across_A": "The shortest distance between an atom of the substrate and one of the film.", "interface_dipole_eV": "How far joining raises the film's levels against the substrate's, from where a common vacuum level puts them."}, "search": ["the learned potential PET-MAD, with D3's dispersion, relaxed 32 placings, and has a work of separation of 1.61 J/m² for this one", "Ba₂SnO₄ ends, before relaxing and in one cell of its face, in BaO, SnO₂ at 2.1 Å", "NbRuSb ends, before relaxing and in one cell of its face, in NbRuSb, NbRuSb at 2.2 Å"], "other_endings": [], "bonding": "shortest distance across 1.83 Å (Nb–O, the film's atom first); contacts within 1.17 times their covalent radii and 0.7 Å of both atoms' shortest: Nb–O 3.9 per nm² at 1.83–1.97 Å, Ru–Ba 3.9 per nm² at 3.12–3.33 Å, Sb–Ba 7.8 per nm² at 3.60–3.77 Å", "structure": {"cell_A": [[4.144, 0.0, 0.0], [0.0, 12.431, 0.0], [0.0, 0.0, 56.0]], "symbols": "O Ba Sn O O Ba O O Ba Sn O O Ba O O Ba Sn O O Ba O O Ba Sn O O Ba O O Ba Sn O O Ba O O Ba Sn O O Ba O O Ba Sn O O Ba O O Ba Sn O O Ba O O Ba Sn O O Ba O Nb Ru Sb Nb Ru Sb Nb Ru Sb Nb Ru Sb Nb Ru Sb Nb Ru Sb Nb Ru Sb Nb Ru Sb Nb Ru Sb Nb Ru Sb Nb Ru Sb Nb Ru Sb Nb Ru Sb Nb Ru Sb Nb Ru Sb Nb Ru Sb Nb Ru Sb Nb Ru Sb Nb Ru Sb Nb Ru Sb Nb Ru Sb Nb Ru Sb", "substrate_atoms": 63, "positions_from_the_learned_potential_A": [[4.14, 0.0, 6.6], [2.07, 2.07, 6.7], [4.14, 0.0, 8.64], [2.07, 0.0, 8.64], [4.14, 2.07, 8.64], [2.07, 2.07, 10.58], [4.14, 0.0, 10.71], [2.07, 2.07, 13.2], [0.0, 0.0, 13.33], [2.07, 2.07, 15.27], [0.0, 2.07, 15.27], [2.07, 0.0, 15.27], [4.14, 4.14, 17.22], [2.07, 2.07, 17.34], [0.0, 0.19, 19.93], [2.07, 2.06, 19.96], [0.0, 12.42, 21.97], [2.08, 0.04, 22.37], [0.0, 2.23, 22.33], [2.07, 2.3, 24.06], [4.14, 4.38, 24.84], [4.14, 4.15, 6.6], [2.07, 6.22, 6.7], [4.14, 4.14, 8.64], [2.07, 4.14, 8.64], [4.14, 6.22, 8.64], [2.07, 6.22, 10.58], [4.14, 4.15, 10.71], [2.07, 6.22, 13.2], [0.0, 4.14, 13.33], [2.07, 6.22, 15.27], [0.0, 6.22, 15.27], [2.07, 4.14, 15.27], [4.14, 8.29, 17.22], [2.07, 6.22, 17.34], [0.0, 4.03, 19.85], [2.07, 6.26, 19.94], [0.0, 4.19, 21.85], [2.07, 4.22, 22.15], [0.0, 6.17, 21.94], [2.07, 6.41, 24.11], [0.0, 8.22, 23.86], [4.14, 8.29, 6.6], [2.07, 10.36, 6.7], [4.14, 8.29, 8.64], [2.07, 8.29, 8.64], [4.14, 10.36, 8.64], [2.07, 10.36, 10.58], [4.14, 8.29, 10.71], [2.07, 10.36, 13.2], [0.0, 8.29, 13.33], [2.07, 10.36, 15.27], [0.0, 10.36, 15.27], [2.07, 8.29, 15.27], [4.14, 12.43, 17.22], [2.07, 10.36, 17.34], [0.0, 8.22, 19.81], [2.07, 10.31, 19.96], [0.0, 8.27, 21.87], [2.07, 8.25, 21.82], [0.0, 10.34, 21.79], [2.07, 10.12, 24.02], [0.0, 11.02, 25.39], [0.0, 4.42, 49.11], [2.07, 2.92, 49.08], [0.0, 1.17, 49.4], [2.07, 1.36, 47.07], [4.14, 12.21, 47.02], [2.07, 4.4, 46.96], [0.0, 4.47, 44.77], [2.07, 2.92, 44.77], [0.0, 1.29, 44.82], [2.07, 1.38, 42.57], [0.0, 12.26, 42.58], [2.07, 4.41, 42.58], [0.0, 4.48, 40.35], [2.07, 2.93, 40.36], [0.0, 1.31, 40.36], [2.07, 1.38, 38.13], [0.0, 12.26, 38.13], [2.07, 4.41, 38.14], [0.0, 4.48, 35.91], [2.07, 2.93, 35.91], [0.0, 1.31, 35.91], [2.07, 1.38, 33.69], [0.0, 12.26, 33.69], [2.07, 4.41, 33.69], [0.0, 4.47, 31.46], [2.07, 2.92, 31.48], [0.0, 1.3, 31.47], [2.07, 1.36, 29.25], [4.14, 12.22, 29.28], [2.07, 4.42, 29.22], [0.0, 4.29, 26.74], [2.07, 2.88, 27.18], [0.0, 1.22, 26.99], [0.0, 10.64, 49.11], [2.07, 9.14, 49.08], [0.0, 7.39, 49.4], [2.07, 7.58, 47.07], [4.14, 5.99, 47.02], [2.07, 10.62, 46.96], [0.0, 10.69, 44.77], [2.07, 9.14, 44.77], [0.0, 7.51, 44.82], [2.07, 7.59, 42.57], [0.0, 6.04, 42.58], [2.07, 10.63, 42.58], [0.0, 10.7, 40.35], [2.07, 9.15, 40.36], [0.0, 7.52, 40.36], [2.07, 7.59, 38.13], [0.0, 6.04, 38.13], [2.07, 10.63, 38.14], [0.0, 10.7, 35.91], [2.07, 9.15, 35.91], [0.0, 7.52, 35.91], [2.07, 7.59, 33.69], [0.0, 6.04, 33.69], [2.07, 10.63, 33.69], [0.0, 10.7, 31.48], [2.07, 9.15, 31.51], [0.0, 7.52, 31.49], [2.07, 7.53, 29.27], [4.14, 6.0, 29.34], [2.07, 10.61, 29.28], [4.14, 10.42, 27.11], [2.07, 8.94, 27.25], [4.14, 7.28, 26.97]], "relaxed_positions_A": [[4.14, 0.0, 6.6], [2.07, 2.07, 6.7], [4.14, 0.0, 8.64], [2.07, 0.0, 8.64], [4.14, 2.07, 8.64], [2.07, 2.07, 10.58], [4.14, 0.0, 10.71], [2.07, 2.07, 13.2], [0.0, 0.0, 13.33], [2.07, 2.07, 15.27], [0.0, 2.07, 15.27], [2.07, 0.0, 15.27], [4.14, 4.14, 17.22], [2.07, 2.07, 17.34], [0.0, 0.16, 19.89], [2.07, 2.08, 20.03], [0.0, 12.42, 21.95], [2.07, 0.04, 22.28], [0.0, 2.2, 22.23], [2.07, 2.26, 24.04], [4.14, 4.3, 24.6], [4.14, 4.15, 6.6], [2.07, 6.22, 6.7], [4.14, 4.14, 8.64], [2.07, 4.14, 8.64], [4.14, 6.22, 8.64], [2.07, 6.22, 10.58], [4.14, 4.15, 10.71], [2.07, 6.22, 13.2], [0.0, 4.14, 13.33], [2.07, 6.22, 15.27], [0.0, 6.22, 15.27], [2.07, 4.14, 15.27], [4.14, 8.29, 17.22], [2.07, 6.22, 17.34], [0.0, 4.04, 19.86], [2.07, 6.23, 19.97], [0.0, 4.19, 21.9], [2.07, 4.19, 22.11], [0.0, 6.17, 21.87], [2.07, 6.37, 24.09], [0.0, 8.23, 23.82], [4.14, 8.29, 6.6], [2.07, 10.36, 6.7], [4.14, 8.29, 8.64], [2.07, 8.29, 8.64], [4.14, 10.36, 8.64], [2.07, 10.36, 10.58], [4.14, 8.29, 10.71], [2.07, 10.36, 13.2], [0.0, 8.29, 13.33], [2.07, 10.36, 15.27], [0.0, 10.36, 15.27], [2.07, 8.29, 15.27], [4.14, 12.43, 17.22], [2.07, 10.36, 17.34], [0.0, 8.22, 19.78], [2.07, 10.34, 20.0], [0.0, 8.27, 21.85], [2.07, 8.26, 21.78], [0.0, 10.34, 21.77], [2.07, 10.09, 24.06], [0.0, 11.08, 25.39], [0.0, 4.39, 49.06], [2.07, 2.89, 49.04], [0.0, 1.14, 49.36], [2.07, 1.32, 47.03], [4.14, 12.17, 46.97], [2.07, 4.37, 46.92], [0.0, 4.44, 44.72], [2.07, 2.89, 44.73], [-0.0, 1.26, 44.78], [2.07, 1.34, 42.53], [0.0, 12.22, 42.54], [2.07, 4.38, 42.54], [0.0, 4.45, 40.31], [2.07, 2.9, 40.31], [0.0, 1.27, 40.32], [2.07, 1.34, 38.09], [0.0, 12.22, 38.09], [2.07, 4.38, 38.09], [0.0, 4.45, 35.87], [2.07, 2.9, 35.87], [0.0, 1.27, 35.87], [2.07, 1.34, 33.65], [0.0, 12.22, 33.65], [2.07, 4.38, 33.65], [0.0, 4.46, 31.41], [2.07, 2.88, 31.41], [0.0, 1.27, 31.43], [2.07, 1.38, 29.2], [4.14, 12.23, 29.18], [2.07, 4.45, 29.19], [0.0, 4.32, 26.56], [2.07, 2.96, 27.08], [0.0, 1.34, 27.05], [0.0, 10.6, 49.06], [2.07, 9.1, 49.04], [0.0, 7.35, 49.36], [2.07, 7.54, 47.03], [4.14, 5.95, 46.97], [2.07, 10.58, 46.92], [0.0, 10.65, 44.72], [2.07, 9.1, 44.73], [-0.0, 7.47, 44.78], [2.07, 7.56, 42.53], [0.0, 6.01, 42.54], [2.07, 10.6, 42.54], [0.0, 10.66, 40.31], [2.07, 9.11, 40.31], [0.0, 7.49, 40.32], [2.07, 7.56, 38.09], [0.0, 6.01, 38.09], [2.07, 10.6, 38.09], [0.0, 10.66, 35.87], [2.07, 9.11, 35.87], [0.0, 7.49, 35.87], [2.07, 7.56, 33.65], [0.0, 6.01, 33.65], [2.07, 10.6, 33.65], [0.0, 10.67, 31.44], [2.07, 9.13, 31.46], [0.0, 7.49, 31.45], [2.07, 7.56, 29.21], [4.14, 6.01, 29.28], [2.07, 10.62, 29.28], [4.14, 10.43, 27.11], [2.07, 8.98, 27.2], [4.14, 7.26, 26.91]], "largest_force_eV_per_A": 0.061}, "notes_on_the_results": {"warnings": ["Alone, the slab of NbRuSb has states deep in its gap, as a face that isn't fully reconstructed does. Its bare levels, the dipole and the work may therefore be far from a real surface's, and so may the line-up where the crystals hardly bond.", "The joined cell has next to no gap in r²SCAN, so the offsets depend on how the states there are filled.", "The joined cell has rearranged, moving an atom of O in Ba₂SnO₄ by 2.0 Å, and another search could end elsewhere.", "The crystals have begun to react or mix, and the values include that. These atoms have lost at least half of their shortest bonds to their own crystal, and are bonded to the other: 2 O of Ba₂SnO₄ (from Sn to Nb)."]}, "run_times": ["structure search with the learned potential PET-MAD and D3 (129 atoms): 385 s on 16 vCPUs (AMD EPYC).", "r²SCAN+rVV10 potentials and edges of a bulk crystal in our DFT code, 2 runs (3 to 7 atoms): 5 to 7 s each on 16 vCPUs (AMD EPYC, Intel Xeon).", "HSE06 band edges of a bulk crystal in our DFT code, 2 runs (3 to 7 atoms): 8 to 9 s each on 16 vCPUs (AMD EPYC, Intel Xeon).", "r²SCAN+rVV10 relaxation of a slab in our DFT code (129 atoms): 2,820 s on 16 vCPUs (AMD EPYC).", "r²SCAN+rVV10 single point of a slab in our DFT code, 3 runs (63 to 129 atoms): 27 to 356 s each on 16 vCPUs (AMD EPYC, Intel Xeon).", "r²SCAN+rVV10 relaxation of a slab in our DFT code, 2 runs (63 to 66 atoms): 53 to 106 s each on 16 vCPUs (AMD EPYC)."]}